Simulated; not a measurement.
{"material": "P6₃/mmc Na₃P(0001) on F-43m InP(111)B", "family": "junctions of semiconductors and insulators", "design": {"substrate": "InP", "film": "Na3P", "fit": 1}, "method": "One abrupt interface between two stoichiometric slabs in vacuum, at 0 K, with the film strained to the substrate. Indices are on the axes of each space group's standard setting. Each crystal was relaxed beforehand in r²SCAN+rVV10 in VASP. The learned potential PET-MAD ranked its faces and endings, and with D3 chose the arrangement, and but for magnetic metals and some other magnets set the film's thinning and inner displacements and each slab's far face, which DFT holds as they are. r²SCAN+rVV10 in our DFT code (PAW, 480 eV, dipole correction) relaxed up to 6 Å on each side of the interface, and the same atoms of each slab alone, for up to three pairs of endings. The values are those of the pair with the highest work of separation less the cost of its two cuts, which is the potential's less what the bare slabs gain in DFT. Band edges are those of the unstrained bulk crystals in HSE06, plus any spin–orbit shift from r²SCAN in VASP, lined up by the atoms' potentials in each slab's middle, and followed to the interface along any field there.", "check_against_measurements": {"summary": "The valence offsets were compared with published measurements on 103 pairs, whatever face was measured, and the conduction offsets on 40, many of them derived from measured gaps. They were 0.91 and 0.93 eV off (root mean square). Half of the valence offsets were within 0.38 eV, but 19 missed by over 1 eV, and the worst by 3.9 eV. Sorted afterwards, those with a face that is said to be made neutral by a partly filled plane, or with a warning of a field, did no better than predicting no change, and those with a gap of over 6 eV were about 1.2 eV off. The work and the dipole are unchecked. About a fifth of the library was added after this comparison: most of its magnets, ordered alloys and semimetals, every crystal of over 24 atoms, and those with Pr, Nd or a noble gas.", "properties": {"valence offset": {"bar": "missed, with a mean error in a change of 0.92 eV, against a bar of 0.35 and 1.76 for predicting no change", "least_change_taken_as_resolved": "0.95 eV"}, "conduction offset": {"bar": "missed, with a mean error in a change of 0.70 eV, against a bar of 0.35 and 1.42 for predicting no change", "least_change_taken_as_resolved": "0.95 eV"}}}, "known_limit": "Our DFT code often warns that a k-mesh, which is shifted off Γ, lacks the crystal's symmetry. For 107 bulk crystals with that warning, the HSE06 gaps were within 0.1 eV of VASP's. Its effect on the slabs is untested.", "warnings": ["Nothing tests how far the two crystals would react in time, or whether this interface could be grown. Other faces, endings or oxygen contents can give very different values."], "caution": "Some of these results are doubtful; see the notes after them.", "substrate": {"formula": "InP", "space_group": "F-43m", "lattice_lengths_A": [5.886, 5.886, 5.886], "face": "(111)B", "cells_in_the_ending": 4, "outer_planes_before_relaxing": "In, P₄ at 2.5 Å", "on_the_relaxed_bare_face": "each element's outermost atom lies at a depth of 0.0 Å for In and 1.0 Å for P", "hse06_gap_eV": 1.38, "r2scan_rvv10_gap_without_spin_orbit_coupling_eV": 1.06, "spin_orbit_coupling_included": true, "bare_ionisation_energy_eV": 5.09, "bare_electron_affinity_eV": 3.71}, "film": {"formula": "Na3P", "space_group": "P6_3/mmc", "lattice_lengths_A": [4.899, 4.899, 8.735], "face": "(0001)", "cells_in_the_ending": 1, "outer_planes_before_relaxing": "Na, NaP at 1.5 Å, Na at 2.9 Å", "on_the_relaxed_bare_face": "each element's outermost atom lies at a depth of 0.0 Å for Na and 1.4 Å for P", "note": "The lattice lengths are the unstrained crystal's, and the bare levels the strained film's.", "hse06_gap_eV": 1.16, "r2scan_rvv10_gap_without_spin_orbit_coupling_eV": 1.0, "spin_orbit_coupling_included": false, "bare_ionisation_energy_eV": 2.87, "bare_electron_affinity_eV": 1.71}, "fit": "3 cells of Na₃P(0001) on 4 of InP(111)B, with [01-10] along [10-1], in 60.0 Å² and 128 atoms; the film is strained by −1.9% and −1.9% in the plane and +0.4% along its normal", "values": {"valence_offset_eV": 0.58, "conduction_offset_eV": 0.35, "work_of_separation_J_per_m2": 1.16, "shortest_distance_across_A": 2.46, "interface_dipole_eV": -1.64, "alignment": "staggered (type II), with the lower conduction edge in InP and the higher valence edge in Na₃P"}, "standard_errors": {}, "definitions": {"valence_offset_eV": "The film's valence edge less the substrate's.", "conduction_offset_eV": "The film's conduction edge less the substrate's.", "work_of_separation_J_per_m2": "The energy to part the interface into two relaxed slabs, with the film still strained.", "shortest_distance_across_A": "The shortest distance between an atom of the substrate and one of the film.", "interface_dipole_eV": "How far joining raises the film's levels against the substrate's, from where a common vacuum level puts them."}, "search": ["the learned potential PET-MAD, with D3's dispersion, relaxed 32 placings of 2 pairs of endings, and has a work of separation of 1.27 J/m² for this one", "InP(111)B is made neutral by a partly filled outer plane, and ends, before relaxing and in 4 cells of its face, in In, P₄ at 2.5 Å", "Na₃P ends, before relaxing and in one cell of its face, in Na, NaP at 1.5 Å, Na at 2.9 Å"], "other_endings": ["in the same DFT with InP ending in P₃, In₄ at 0.8 Å, which ranks 0.60 J/m² behind: valence offset +0.42 eV, conduction offset +0.19 eV, dipole −3.07 eV and work of separation 0.69 J/m², with a bare ionisation energy of 6.36 eV for InP and Na–P nearest across (its joined cell's furthest atom, of Na, moved 2.21 Å; less sure, for a field in a slab, next to no gap in the joined cell, states deep in a bare slab's gap, a rearranged joined cell and the start of a reaction or of mixing)"], "bonding": "shortest distance across 2.46 Å (P–In, the film's atom first); contacts within 1.17 times their covalent radii and 0.7 Å of both atoms' shortest: P–In 1.7 per nm² at 2.46 Å, Na–P 10.0 per nm² at 2.91–3.13 Å, Na–In 5.0 per nm² at 3.58–3.60 Å", "structure": {"cell_A": [[8.324, 0.0, 0.0], [-4.162, 7.209, 0.0], [0.0, 0.0, 61.44]], "symbols": "In In In P P P P In In In In P P P P In In In In P P P P In In In In P P P P In In In In P P P P In In In In P P P P In In In In P P P P In Na Na P Na Na Na P Na Na Na P Na Na Na P Na Na Na P Na Na Na P Na Na Na P Na Na Na P Na Na Na P Na Na Na P Na Na Na P Na Na Na P Na Na Na P Na Na Na P Na Na Na P Na Na Na P Na Na Na P Na Na Na P Na", "substrate_atoms": 56, "positions_from_the_learned_potential_A": [[2.25, 5.92, 6.78], [4.17, 2.57, 6.78], [-2.22, 5.92, 6.78], [-1.82, 3.46, 6.89], [0.01, 0.29, 6.89], [1.84, 3.46, 6.89], [0.01, 7.2, 6.96], [0.01, 0.02, 9.48], [-2.06, 3.59, 9.48], [0.01, 7.21, 9.57], [2.07, 3.6, 9.48], [0.01, 4.8, 10.37], [2.08, 1.21, 10.37], [4.17, 4.81, 10.35], [6.26, 1.2, 10.37], [2.08, 1.2, 12.91], [-0.0, 4.81, 12.91], [6.24, 1.2, 12.91], [4.16, 4.81, 12.91], [2.08, 6.01, 13.76], [4.16, 2.4, 13.76], [-2.08, 6.01, 13.76], [0.0, 2.4, 13.76], [4.16, 2.4, 16.31], [2.08, 6.01, 16.31], [-0.0, 2.4, 16.31], [-2.08, 6.01, 16.31], [0.0, 0.0, 17.16], [-2.08, 3.6, 17.16], [4.16, 0.0, 17.16], [2.08, 3.6, 17.16], [-2.08, 3.6, 19.71], [-0.0, 0.0, 19.71], [2.08, 3.6, 19.71], [4.16, 0.0, 19.71], [2.08, 1.2, 20.56], [-0.0, 4.81, 20.56], [6.24, 1.2, 20.56], [4.16, 4.81, 20.56], [0.0, 4.81, 23.1], [2.08, 1.2, 23.1], [4.16, 4.81, 23.1], [6.24, 1.2, 23.1], [4.16, 2.4, 23.9], [2.08, 6.0, 24.1], [0.0, 2.4, 23.91], [-2.08, 6.01, 23.9], [2.07, 6.0, 26.74], [4.19, 2.46, 26.41], [-2.07, 5.95, 26.42], [-0.09, 2.41, 26.42], [6.23, 3.61, 27.45], [0.14, 0.04, 27.51], [2.03, 3.45, 27.51], [4.04, 0.11, 27.5], [2.07, 1.19, 29.09], [2.05, 6.01, 54.66], [4.83, 6.01, 53.16], [3.44, 3.6, 53.23], [2.05, 6.01, 51.73], [3.44, 3.6, 50.32], [4.83, 6.01, 48.86], [2.06, 6.01, 48.86], [3.44, 3.6, 47.39], [2.06, 6.01, 45.94], [4.83, 6.01, 44.47], [3.44, 3.6, 44.47], [2.06, 6.01, 43.01], [3.44, 3.6, 41.56], [4.83, 6.01, 40.09], [2.06, 6.01, 40.09], [3.44, 3.6, 38.62], [2.06, 6.01, 37.17], [4.83, 6.01, 35.7], [3.44, 3.6, 35.7], [2.07, 6.01, 34.23], [3.5, 3.69, 32.7], [-3.48, 6.08, 31.4], [2.07, 6.0, 31.4], [3.98, 4.27, 29.45], [2.05, 1.21, 54.66], [4.83, 1.2, 53.16], [-0.72, 6.01, 53.23], [2.05, 1.2, 51.73], [-0.72, 6.01, 50.32], [4.83, 1.2, 48.86], [2.06, 1.2, 48.86], [-0.72, 6.01, 47.39], [2.06, 1.2, 45.94], [4.83, 1.2, 44.47], [-0.72, 6.01, 44.47], [2.06, 1.2, 43.01], [-0.72, 6.01, 41.56], [4.83, 1.2, 40.09], [2.06, 1.2, 40.09], [-0.72, 6.01, 38.62], [2.06, 1.2, 37.17], [4.83, 1.2, 35.7], [-0.72, 6.01, 35.7], [2.06, 1.2, 34.34], [-0.67, 5.91, 32.71], [4.8, 1.16, 31.48], [2.08, 1.2, 31.56], [-0.38, 5.21, 29.44], [6.22, 3.61, 54.66], [0.67, 3.61, 53.16], [7.6, 1.2, 53.23], [6.22, 3.6, 51.73], [7.6, 1.2, 50.32], [0.67, 3.6, 48.86], [6.22, 3.61, 48.86], [7.6, 1.2, 47.39], [6.22, 3.6, 45.94], [0.67, 3.6, 44.47], [7.6, 1.2, 44.47], [6.22, 3.6, 43.01], [7.6, 1.2, 41.56], [0.67, 3.6, 40.09], [6.22, 3.61, 40.09], [7.6, 1.2, 38.62], [6.22, 3.6, 37.17], [0.67, 3.6, 35.7], [7.6, 1.2, 35.7], [6.22, 3.6, 34.28], [7.55, 1.22, 32.7], [0.74, 3.56, 31.37], [6.23, 3.6, 31.49], [6.69, 1.31, 29.41]], "relaxed_positions_A": [[2.25, 5.92, 6.78], [4.17, 2.57, 6.78], [-2.22, 5.92, 6.78], [-1.82, 3.46, 6.89], [0.01, 0.29, 6.89], [1.84, 3.46, 6.89], [0.01, 7.2, 6.96], [0.01, 0.02, 9.48], [-2.06, 3.59, 9.48], [0.01, 7.21, 9.57], [2.07, 3.6, 9.48], [0.01, 4.8, 10.37], [2.08, 1.21, 10.37], [4.17, 4.81, 10.35], [6.26, 1.2, 10.37], [2.08, 1.2, 12.91], [0.0, 4.81, 12.91], [6.24, 1.2, 12.91], [4.16, 4.81, 12.91], [2.08, 6.01, 13.76], [4.16, 2.4, 13.76], [-2.08, 6.01, 13.76], [0.0, 2.4, 13.76], [4.16, 2.4, 16.31], [2.08, 6.01, 16.31], [0.0, 2.4, 16.31], [-2.08, 6.01, 16.31], [0.0, 0.0, 17.16], [-2.08, 3.6, 17.16], [4.16, 0.0, 17.16], [2.08, 3.6, 17.16], [-2.08, 3.6, 19.71], [0.0, 0.0, 19.71], [2.08, 3.6, 19.71], [4.16, 0.0, 19.71], [2.08, 1.2, 20.56], [0.0, 4.81, 20.56], [6.24, 1.2, 20.56], [4.16, 4.81, 20.56], [0.0, 4.81, 23.1], [2.08, 1.2, 23.1], [4.16, 4.81, 23.1], [6.24, 1.2, 23.1], [4.16, 2.4, 23.89], [2.08, 6.01, 24.11], [0.0, 2.4, 23.89], [-2.08, 6.01, 23.89], [2.06, 6.01, 26.77], [4.2, 2.47, 26.41], [-2.07, 5.94, 26.41], [-0.07, 2.41, 26.41], [6.24, 3.6, 27.45], [0.14, 0.05, 27.48], [2.05, 3.45, 27.48], [4.02, 0.11, 27.48], [2.07, 1.2, 29.1], [2.06, 6.01, 54.76], [4.84, 6.01, 53.25], [3.44, 3.6, 53.32], [2.06, 6.01, 51.82], [3.45, 3.6, 50.42], [4.84, 6.01, 48.95], [2.07, 6.01, 48.95], [3.45, 3.6, 47.48], [2.06, 6.01, 46.04], [4.84, 6.01, 44.57], [3.45, 3.6, 44.57], [2.06, 6.01, 43.1], [3.45, 3.6, 41.65], [4.84, 6.01, 40.18], [2.07, 6.01, 40.18], [3.45, 3.6, 38.71], [2.06, 6.01, 37.26], [4.84, 6.01, 35.79], [3.45, 3.6, 35.79], [2.06, 6.01, 34.31], [3.51, 3.7, 32.79], [-3.48, 6.08, 31.44], [2.06, 6.01, 31.43], [3.98, 4.22, 29.52], [2.06, 1.21, 54.76], [4.84, 1.2, 53.25], [-0.72, 6.01, 53.32], [2.06, 1.2, 51.82], [-0.72, 6.01, 50.42], [4.84, 1.2, 48.95], [2.07, 1.2, 48.95], [-0.71, 6.01, 47.48], [2.06, 1.2, 46.04], [4.84, 1.2, 44.57], [-0.71, 6.01, 44.57], [2.06, 1.2, 43.1], [-0.71, 6.01, 41.65], [4.84, 1.2, 40.18], [2.07, 1.2, 40.18], [-0.71, 6.01, 38.71], [2.06, 1.2, 37.26], [4.84, 1.2, 35.79], [-0.71, 6.01, 35.79], [2.07, 1.2, 34.4], [-0.67, 5.9, 32.79], [4.78, 1.18, 31.5], [2.07, 1.2, 31.56], [-0.44, 5.26, 29.53], [6.22, 3.61, 54.76], [0.68, 3.61, 53.25], [7.61, 1.2, 53.32], [6.22, 3.6, 51.82], [7.61, 1.2, 50.42], [0.67, 3.6, 48.95], [6.23, 3.6, 48.95], [7.61, 1.2, 47.48], [6.22, 3.6, 46.04], [0.68, 3.6, 44.57], [7.61, 1.2, 44.57], [6.23, 3.6, 43.1], [7.61, 1.2, 41.65], [0.67, 3.6, 40.18], [6.23, 3.6, 40.18], [7.61, 1.2, 38.71], [6.22, 3.6, 37.26], [0.68, 3.6, 35.79], [7.61, 1.2, 35.79], [6.22, 3.6, 34.35], [7.52, 1.22, 32.78], [0.73, 3.57, 31.43], [6.22, 3.61, 31.5], [6.78, 1.32, 29.51]], "largest_force_eV_per_A": 0.017}, "notes_on_the_results": {"warnings": ["Alone, the slab of InP has states deep in its gap, as a face that isn't fully reconstructed does. Its bare levels, the dipole and the work may therefore be far from a real surface's, and so may the line-up where the crystals hardly bond.", "The joined cell has next to no gap in r²SCAN, so the offsets depend on how the states there are filled.", "The joined cell has rearranged, moving an atom of In in InP by 2.5 Å, and another search could end elsewhere.", "Alone, the slab of InP has rearranged, moving an atom of In by 2.7 Å, much as in the joined cell. Its bare levels are that slab's, and the work is measured against it."]}, "run_times": ["structure search with the learned potential PET-MAD and D3 (128 atoms): 404 s on 16 vCPUs (AMD EPYC).", "r²SCAN+rVV10 potentials and edges of a bulk crystal in our DFT code, 2 runs (2 to 8 atoms): 13 to 24 s each on 16 vCPUs (Intel Xeon).", "HSE06 band edges of a bulk crystal in our DFT code, 2 runs (2 to 8 atoms): 6 to 19 s each on 16 vCPUs (AMD EPYC, Intel Xeon).", "r²SCAN+rVV10 relaxation of a slab in our DFT code, 5 runs (56 to 128 atoms): 49 to 406 s each on 16 vCPUs (AMD EPYC).", "r²SCAN+rVV10 single point of a slab in our DFT code, 5 runs (56 to 128 atoms): 47 to 371 s each on 16 vCPUs (AMD EPYC, Intel Xeon)."]}